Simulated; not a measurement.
{"property": "segregation of a dopant, solute or vacancy to a planar fault", "host": "W", "host_structure": "bcc", "fault": "top of the slip by 1/2[1 -1 1] on (1 1 0)", "guest": "Nb on a site of W", "series": ["Guests on sites of W at the top of the slip by 1/2[1 -1 1] on (1 1 0) in bcc W"], "definition": "A segregation energy is that of the cell with the guest at a site, less that with it at the reference, 10.2 Å from the fault's middle. A negative one means that the fault binds the guest. The crystal has slipped by 0.50 of the vector, where its energy is highest, so a negative one lowers the barrier to slip.", "method": "r²SCAN, with plane waves and PAW, in a fixed periodic cell of 120 sites, in which the faults lie 23 Å apart and the guest 9.0 Å from its images. The learned potential PET-MAD, which knows no charge, relaxed 15 starts, with the guest or its neighbours pushed off each site. r²SCAN relaxed every atom, from each ideal site, keeping each start's symmetry, with each atomic plane's centre held sideways. The plane waves faded out smoothly about a cutoff of 330 eV, with Gaussian smearing of 0.2 eV, and energies are taken to zero width. It was relaxed on 4×3×1 k-points, and its energy is on 7×6×2 (generalised). The DFT code's search for lower electronic states ran on each final structure, on the coarser mesh, and included magnetic ones. PBEsol and RPBE repeated the main sites as single points on r²SCAN's structures, at 330 and 330 eV. The structures were scaled by 0.995 for PBEsol and 1.009 for RPBE, which brings the pure host to that functional's own volume. There is no spin–orbit coupling, and no vibration or temperature. Neighbours are listed out to 3.35 Å, or to 1.22 times the nearest one's distance if that is more.", "known_errors": "These segregation energies haven't been checked against measurements. Wider or longer cells, or denser k-meshes, moved the energies of ten substitutional solutes in nonmagnetic elemental metals by 0.005 eV (5%) on average, and at most by 0.02. Larger cells weren't tried in compounds. A search with three times the starts and no symmetry changed one of 13 cases drawn at random, none of them an interstitial, by over 0.01 eV. That was Ni in TiN, by 0.06, which can leave its site in several directions. A metal's expansion is an estimate, corrected by the finer mesh's stress and a guessed stiffness, and can differ by 0.05 Å from its relaxed structure's.", "segregation_energy_on_the_site_nearest_the_fault's_middle_eV": {"r2SCAN": -0.073, "PBEsol": -0.019, "RPBE": -0.03}, "agreement": "The methods agree on the sign. They span 0.054, or 133% of their mean size.", "sites": [{"height_ang": -1.22, "segregation_energy_eV": {"r2SCAN": -0.073, "PBEsol": -0.019, "RPBE": -0.03}, "r2SCAN": {"without_the_guest": {"neighbours_ang": "6 W at 2.744, 2 W at 2.796, 4 W at 3.169", "bader_charge_e": 0.0}, "neighbours_ang": "2 W at 2.766, 2 W at 2.792, 4 W at 2.798, 2 W at 3.181, 2 W at 3.204", "move_off_the_site_ang": 0.05, "bader_charge_e": 0.81, "segregation_on_the_coarser_mesh_eV": -0.082}}, {"height_ang": -3.46, "segregation_energy_eV": {"r2SCAN": 0.044, "PBEsol": 0.053, "RPBE": 0.05}, "r2SCAN": {"without_the_guest": {"neighbours_ang": "2 W at 2.738, 6 W at 2.744, 2 W at 3.164, 4 W at 3.169", "bader_charge_e": 0.0}, "neighbours_ang": "6 W at 2.759, 2 W at 2.763, 2 W at 3.173, 4 W at 3.178", "move_off_the_site_ang": 0.0, "bader_charge_e": 0.82, "segregation_on_the_coarser_mesh_eV": 0.04}}, {"height_ang": -5.69, "segregation_energy_eV": {"r2SCAN": 0.025}, "r2SCAN": {"without_the_guest": {"neighbours_ang": "2 W at 2.738, 6 W at 2.744, 4 W at 3.166, 2 W at 3.169", "bader_charge_e": 0.0}, "neighbours_ang": "4 W at 2.757, 4 W at 2.760, 5 W at 3.174, 1 W at 3.177", "move_off_the_site_ang": 0.0, "bader_charge_e": 0.84, "segregation_on_the_coarser_mesh_eV": 0.024}}, {"height_ang": -7.93, "segregation_energy_eV": {"r2SCAN": 0.004}, "r2SCAN": {"without_the_guest": {"neighbours_ang": "8 W at 2.745, 6 W at 3.169", "bader_charge_e": 0.0}, "neighbours_ang": "8 W at 2.760, 6 W at 3.177", "move_off_the_site_ang": 0.0, "bader_charge_e": 0.85, "segregation_on_the_coarser_mesh_eV": -0.001}}, {"height_ang": -10.18, "role": "the reference", "stands_at_eV": 0.0, "r2SCAN": {"without_the_guest": {"neighbours_ang": "8 W at 2.744, 6 W at 3.169", "bader_charge_e": 0.0}, "neighbours_ang": "8 W at 2.760, 6 W at 3.177", "move_off_the_site_ang": 0.0, "bader_charge_e": 0.84}}], "change_in_the_fault's_energy_for_each_percent_of_those_sites_mJ_per_m2": {"about": "It's an estimate for dilute guests spread at random, with no segregation. One part sums the energies on the 6 atomic planes of W nearest the fault, and is uncertain by about 0.7, from the reference alone. The other is from the clean fault's energies in the DFT code under biaxial strains of ±2%, as each per cent changes the lattice by +0.034%, taken as alike along all axes.", "r2SCAN": 0.5, "its_parts": {"from_the_sites": -0.2, "from_the_lattice": 0.7}}, "relaxation_volume_at_the_reference_from_the_cell's_pressure_r2SCAN_ang3": 1.7, "clean_fault_r2SCAN": {"energy_mJ_per_m2": 1942, "expansion_along_the_normal_ang": 0.18, "volume_for_each_site_ang3": 16.04}, "perfect_crystal_r2SCAN": {"space_group": "Im-3m (229)", "unstrained_cell_to_which_the_indices_refer": {"a_ang": 3.169, "b_ang": 3.169, "c_ang": 3.169, "alpha": 90.0, "beta": 90.0, "gamma": 90.0}, "bulk_modulus_at_fixed_shape_and_sites_GPa": 319}, "structures_r2SCAN": {"about": "The atoms are those nearest the guest, in Å from it, with z along the fault's normal.", "cell_ang": [[7.318, -5.175, 0.0], [1.83, 10.35, 0.0], [0.457, -1.294, 22.59]], "at_a_height_of_-1.22_ang": ["Nb 0.000 0.000 0.000", "W 2.765 0.003 -0.035", "W -2.766 -0.005 -0.035", "W -0.927 2.633 -0.065", "W 0.925 -2.634 -0.065", "W 0.916 1.299 -2.302", "W 1.388 0.008 2.430", "W -0.918 -1.301 -2.302", "W -1.390 -0.011 2.431", "W 1.831 2.600 -0.061", "W -1.832 -2.601 -0.062", "W -1.828 1.291 -2.293", "W 1.826 -1.293 -2.293", "W 0.461 2.572 2.373", "W -0.462 -2.575 2.374", "W -2.286 2.573 2.374", "W 2.283 -2.575 2.375", "W -3.661 2.586 -0.063", "W 3.658 1.293 -2.299", "W -3.659 -1.295 -2.300", "W -0.004 3.884 -2.302", "W 0.002 -3.887 -2.302", "W -0.001 -0.001 -4.532", "W 3.204 2.586 2.375", "W -3.206 -2.587 2.375", "W 4.126 -0.005 2.396", "W -0.461 1.297 4.637", "W 0.459 -1.299 4.638"], "at_the_reference": ["Nb 0.000 0.000 0.000", "W -0.921 2.601 0.000", "W 2.759 -0.001 0.000", "W 0.920 1.301 -2.253", "W 0.920 -2.601 0.000", "W -0.920 -1.302 -2.253", "W -2.760 0.001 0.000", "W 0.920 1.301 2.256", "W -0.920 -1.301 2.257", "W -1.833 1.296 -2.246", "W 1.833 -1.296 -2.246", "W 1.834 2.594 0.000", "W -1.834 -2.594 0.000", "W -1.833 1.296 2.250", "W 1.833 -1.296 2.250", "W 3.659 -2.588 0.000", "W -0.001 3.883 -2.241", "W 3.662 1.294 -2.241", "W -3.662 -1.294 -2.241", "W 0.001 -3.884 -2.241", "W 3.662 1.294 2.245", "W -0.001 3.883 2.246", "W 0.001 -3.884 2.246", "W -3.662 -1.294 2.246", "W 0.000 0.000 -4.487", "W 0.000 0.000 4.488"]}, "run_times": ["r²SCAN relaxation of the perfect crystal, in the DFT code (1 atoms): 11 s on 8 vCPUs (AMD EPYC).", "r²SCAN single points of the perfect crystal, in the DFT code (10 atoms): 65 s on 8 vCPUs (AMD EPYC).", "r²SCAN relaxations and single points along a slip, in the DFT code (10 atoms): 634 s on 16 vCPUs (AMD EPYC).", "a search of a guest's sites and forms on the learned potential PET-MAD (120 atoms): 31 s on 16 vCPUs (Intel Xeon).", "r²SCAN runs of the wide cell without a guest, in the DFT code, 2 runs (120 atoms): 632 to 864 s each on 16 vCPUs (AMD EPYC, Intel Xeon).", "r²SCAN relaxation and single point of a guest at one site, in the DFT code, 5 runs (120 atoms): 1,015 to 1,954 s each on 16 vCPUs (AMD EPYC 9755, AMD EPYC 9R45, Intel Xeon, Intel Xeon 6975P-C).", "PBEsol search for the perfect crystal's volume, in the DFT code (1 atoms): 5 s on 8 vCPUs (AMD EPYC).", "PBEsol single points on r²SCAN's structures, in the DFT code, 3 runs (120 atoms): 733 to 1,555 s each on 16 vCPUs (AMD EPYC, Intel Xeon).", "RPBE search for the perfect crystal's volume, in the DFT code (1 atoms): 5 s on 8 vCPUs (AMD EPYC).", "RPBE single points on r²SCAN's structures, in the DFT code, 3 runs (120 atoms): 873 to 1,078 s each on 16 vCPUs (AMD EPYC 9755, Intel Xeon 6975P-C)."]}